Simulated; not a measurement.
{"film": "amorphous In–Ga–Zn oxide (In:Ga:Zn = 2:3:1)", "defect": "one added F", "series": "Added F atoms in amorphous In–Ga–Zn oxide (In:Ga:Zn = 2:3:1), from site to site", "method": "Plane-wave PAW DFT in our DFT code, at the one k-point (¼, ¼, ¼) and at the film's own fixed lattice. r²SCAN found the structures, with the middle of a smooth cutoff at 330 eV in the searches and then at 540 eV. HSE06, DD-PBE0 and HISS are single points at those structures, at 510 eV. DD-PBE0 has 1/ε∞ = 0.282 of exact exchange, by the film's calculated ε∞, and HISS is a double range-separated hybrid. An even number of electrons was relaxed without spin, and then tested for a lower magnetic state in r²SCAN, but not in the hybrids. \"HSE06, relaxed\" is no single point, but has each structure converged again in HSE06. At each charge DFT relaxed starting structures about the site. Where a first round of those gave a form of the wanted sort, with an even number of electrons, a learned potential proposed more. The lowest form of that sort was taken, which needn't be the lowest in the cell. Where hops were searched, it then settled, step by step, into any lower minimum that it reaches with its charge kept, either over less than 0.2 eV or, if that minimum is no hop away, by a way no higher than its lowest hop. The film wasn't annealed about it. Only the ion F⁻ was searched, between the film's atoms or in the place of an O that it pushes out. The first starts lay within about 3.5 Å of the chosen O, and were followed wherever they relaxed to. A hop moves the defect by over 1.5 Å, or changes which anions are bonded to each other. It keeps its charge all the way, and in r²SCAN has a barrier back of at least 0.15 eV. Ways on which the charge leaves for a band weren't aimed at, and don't count. A move of under 2.5 Å counts only if the ion both loses a metal and gains one. Changing places with an O was hardly searched. A hop may only cross the void that it's in, and leaving that can take several times as much, so the lowest doesn't show how mobile it is. A hop's barrier is r²SCAN's highest saddle over the start, with no zero-point energy or correction for images. Where it has several, those within 0.1 eV of that one were tested too, and some lower ones, as where its prefactor is large. Its rate adds the waiting time over any of them that lengthens the wait by a quarter or more in some method. An untested one may still be the slowest. A rate is along that one way, and counts no time in any minimum but the start. A hop's end may fall further. A single hop may be undone, so these aren't the activation energies of diffusion. Climbing-image nudged elastic bands (NEBs) ran towards the likeliest neighbouring minima. A saddle was sought at each hump, and any that converged was relaxed down both sides, until saddles, or NEBs with no hump, joined the two ends, or a few rounds had run. The lowest hops found are given, with each sort of end in turn. Rates are from harmonic transition-state theory with quantum modes and no thermal expansion, times Skodje and Truhlar's tunnelling factor for a parabolic barrier. A prefactor is one saddle's rate divided by exp(−barrier/kT), so it includes the zero-point energy, which the barrier leaves out. Every method's rate has r²SCAN's prefactor, in which any other mode within 15 cm⁻¹ of zero counts as 15. The modes are the whole cell's, at the lower cutoff. Structures and charges are r²SCAN's. A way that was still unjoined after a few rounds of NEBs was dropped, unless those put it under every joined hop, in which case more were run. In, Ga and Zn count as bonded to O, F or N within 2.65, 2.35 and 2.5 Å, and to Cl within 0.35 more. Two anions are bonded within 2.1 Å, or 2.3 with Cl. A metal's count of O leaves out an added O₂. Its bond to O is broken or made if it passes that length by 0.15 Å on both sides.", "film's_making": "The film is modelled by 8 cubic, periodic and stoichiometric cells of 174 atoms, with no surface and no hydrogen of their own. A learned potential cooled each from a melt, at 10 K/ps from 1,900 to 700 K, at no pressure. r²SCAN relaxed the cells to zero pressure, though a cube keeps a shear stress of about 1 GPa, and aged them: it put a vacancy (neutral, and +2) or a proton at each O, or a hydride beside each metal atom, relaxed, undid that and relaxed again, and kept any form that was over 0.04 eV lower with no O–O or metal–metal bond. A wider search can still find lower ones. A sputtered or ALD film isn't made so, and its structure may differ.", "known_errors": "At 14 sites of seven such defects in two compositions, r²SCAN's search was repeated with about twice the starts and paths. Two, of F and Cl in an O's place, found lower starts and hadn't ended. Of the others' 14 lowest barriers, eight stayed within 0.05 eV, and six fell, by 3 to 23%, so a lower hop is often missed. Converged again in cells four times as large, in r²SCAN at the lower cutoff, 13 barriers moved by 0.06 eV (root mean square; 4% of their mean), and one of them by about 20%. Another, which moves 26 atoms, didn't converge there. At the same structures, 94 r²SCAN barriers, none of them O₂'s, differed in VASP by 0.05 eV (root mean square; 4% of their mean), and the oxide ion's by 9%. Against the RPA at the same structures, 131 barriers of F, Cl, N₂ and the oxide ion differed by 8% in r²SCAN, 4% in HSE06, 5% in DD-PBE0 and 14% in HISS (root mean squares, over their mean of 1.3 eV). These defects' prefactors weren't tested, and nor was the harmonic approximation.", "lab_check": "We know of no measured barrier or rate that is surely this defect's, so these values are unchecked.", "cell": {"atoms": "In24 Ga36 Zn12 O102", "side_Å": 12.95, "film's_density_g/cm³": 5.81}, "site": "cell 3, site 137, an O that was chosen at random, apart from its cell's others", "charges": [{"charge": "−1", "start": {"it_is": "a fluoride ion", "its_anions": [{"atom": "F", "its_metals_(and_how_many_O_each_has)": "Ga at 2.08 Å (4 O), In at 2.12 Å (4 O)", "Bader_charge_e": -0.8}]}, "search": "21 relaxations at neighbouring places, 15 NEBs and 19 saddles, some of which may be the same", "hops": [{"hop": "F moves to another place", "its_move_Å": 1.61, "its_metals": {"kept": "In", "lost": "Ga", "gained": "Zn"}, "saddles_on_the_way": 2, "at_the_highest": "a rearrangement on the way", "film's_change": {"furthest_move": "F by 1.61 Å", "move_over_0.5_Å": "1 F, 2 Zn, 1 O and 1 In", "bonds_broken": "2 Zn–O", "bonds_made": "1 In–O and 1 Zn–O"}, "saddle": {"its_unstable_mode_moves_most": "Zn", "its_anions": [{"atom": "F", "its_metals_(and_how_many_O_each_has)": "Zn at 2.10 Å (3 O), In at 2.12 Å (4 O)", "Bader_charge_e": -0.79}], "moving_O's_metals": "Ga at 1.83 Å (5 O), Zn at 1.96 Å (3 O), In at 2.07 Å (4 O)", "atoms_within_3.5_Å_of_the_moving_O_xyz": "O 0.00 0.00 0.00; Ga 0.60 0.57 -1.64; Zn 1.41 0.95 0.96; In -1.49 -0.10 1.44; F 0.27 0.24 2.58; O 2.27 1.33 -0.88; O -1.83 1.94 1.16; O -0.01 2.48 -1.52; O -0.78 0.22 -2.85; O 1.44 -2.60 0.20; O 1.85 -0.78 -2.21; Zn -0.40 -2.96 0.32; O -1.05 -2.16 1.90; Zn -0.93 3.24 0.13; In 2.12 -1.78 1.95; O 2.95 0.22 1.86", "imaginary_wavenumber_cm⁻¹": 39}, "end": {"it_is": "a fluoride ion", "its_anions": [{"atom": "F", "its_metals_(and_how_many_O_each_has)": "Zn at 1.99 Å (3 O), In at 2.11 Å (4 O)", "Bader_charge_e": -0.78}]}, "end_over_the_start_eV": {"r²SCAN": 0.34, "HSE06": 0.35, "DD-PBE0": 0.34, "HISS": 0.27, "HSE06, relaxed": 0.35}, "barrier_eV": {"r²SCAN": 0.51, "HSE06": 0.52, "DD-PBE0": 0.51, "HISS": 0.45, "HSE06, relaxed": 0.52}, "barrier's_range_across_methods": {"eV": 0.07, "percent_of_their_mean": 13}, "zero-point_change_eV": 0.0, "other_saddles_that_slow_it": [{"over_r²SCAN's_highest_eV": {"r²SCAN": -0.06, "HSE06": -0.05, "DD-PBE0": -0.04, "HISS": 0.0}, "imaginary_wavenumber_cm⁻¹": 84, "zero-point_change_eV": -0.01, "prefactor_THz": {"100 °C": 20.0, "250 °C": 22.0, "400 °C": 22.0}}], "rates": {"100 °C": {"prefactor_THz": 17.0, "log10_of_the_rate_per_second": {"r²SCAN": 6.3, "HSE06": 6.2, "DD-PBE0": 6.3, "HISS": 6.8, "HSE06, relaxed": 6.1}, "range_in_decades": 0.7}, "250 °C": {"prefactor_THz": 19.0, "log10_of_the_rate_per_second": {"r²SCAN": 8.3, "HSE06": 8.2, "DD-PBE0": 8.3, "HISS": 8.6, "HSE06, relaxed": 8.2}, "range_in_decades": 0.5}, "400 °C": {"prefactor_THz": 21.0, "log10_of_the_rate_per_second": {"r²SCAN": 9.4, "HSE06": 9.3, "DD-PBE0": 9.3, "HISS": 9.6, "HSE06, relaxed": 9.3}, "range_in_decades": 0.4}}, "notes": ["Its rates count the other saddle given too, while the barrier and the prefactor beside them are those of r²SCAN's highest alone. A height over it is from single points at both saddles, as the search left them, with spin tested only at a narrow gap. Relaxed HSE06 takes HSE06's."]}, {"hop": "F moves to another place", "its_move_Å": 5.26, "its_metals": {"kept": "none", "lost": "InGa", "gained": "InGaZn"}, "saddles_on_the_way": 2, "film's_change": {"furthest_move": "F by 5.26 Å", "move_over_0.5_Å": "1 F, 1 In, 1 Zn and 1 O", "bonds_made": "2 In–O"}, "saddle": {"its_unstable_mode_moves_most": "F", "its_anions": [{"atom": "F", "its_metals_(and_how_many_O_each_has)": "In at 2.06 Å (4 O)", "Bader_charge_e": -0.79}], "atoms_within_3.5_Å_of_the_moving_F_xyz": "F 0.00 0.00 0.00; In 1.87 -0.33 -0.78; O -1.90 -0.85 -1.63; O 2.41 -0.24 1.29; Ga -0.74 0.55 2.65; O -0.17 -1.21 2.59; O -2.32 0.43 1.77; O -0.01 1.58 -2.52; In -2.01 1.19 -1.91; O 0.41 1.93 2.32; Ga 1.54 -1.60 2.09; Zn -0.50 -1.67 -2.53; O 1.29 -1.27 -2.59; In -3.02 -1.04 0.16; O 2.72 1.63 -0.81", "imaginary_wavenumber_cm⁻¹": 61}, "end": {"it_is": "a fluoride ion", "its_anions": [{"atom": "F", "its_metals_(and_how_many_O_each_has)": "Ga at 2.04 Å (4 O), Zn at 2.20 Å (3 O), In at 2.33 Å (4 O)", "Bader_charge_e": -0.81}]}, "end_over_the_start_eV": {"r²SCAN": 0.05, "HSE06": 0.06, "DD-PBE0": 0.06, "HISS": 0.06, "HSE06, relaxed": 0.06}, "barrier_eV": {"r²SCAN": 0.87, "HSE06": 0.88, "DD-PBE0": 0.88, "HISS": 0.86, "HSE06, relaxed": 0.88}, "barrier's_range_across_methods": {"eV": 0.03, "percent_of_their_mean": 3}, "zero-point_change_eV": -0.01, "rates": {"100 °C": {"prefactor_THz": 45.0, "log10_of_the_rate_per_second": {"r²SCAN": 1.9, "HSE06": 1.8, "DD-PBE0": 1.8, "HISS": 2.1, "HSE06, relaxed": 1.7}, "range_in_decades": 0.3}, "250 °C": {"prefactor_THz": 49.0, "log10_of_the_rate_per_second": {"r²SCAN": 5.3, "HSE06": 5.2, "DD-PBE0": 5.3, "HISS": 5.4, "HSE06, relaxed": 5.2}, "range_in_decades": 0.2}, "400 °C": {"prefactor_THz": 51.0, "log10_of_the_rate_per_second": {"r²SCAN": 7.2, "HSE06": 7.1, "DD-PBE0": 7.1, "HISS": 7.3, "HSE06, relaxed": 7.1}, "range_in_decades": 0.2}}}], "barriers_of_the_other_hops_that_were_found,_in_r²SCAN_at_the_lower_cutoff_eV": [1.02, 1.64, 2.24, 2.5]}], "note_on_the_runs": "A run of rough relaxations has up to four, with the time of all and the steps of the longest.", "run_times": ["rough r²SCAN relaxations of a search, in our DFT code, 6 runs (175 atoms): 435 to 1,793 s each on 4 vCPUs (Intel Xeon).", "rough r²SCAN bands, with their saddles and descents, in our DFT code, 15 runs (175 atoms): 979 to 4,078 s each on 4 vCPUs (AMD EPYC, AMD EPYC 9755, Intel Xeon).", "r²SCAN saddle search and single point, in our DFT code, 2 runs (175 atoms): 260 to 434 s each on 8 vCPUs (AMD EPYC, AMD EPYC 9755).", "single points in HSE06, DD-PBE0, HISS, with the search for lower states, in our DFT code, 4 runs (175 atoms): 39 to 45 s each on one H100.", "HSE06 saddle search and single point, in our DFT code, 2 runs (175 atoms): 36 to 47 s each on one H100.", "r²SCAN relaxation and single point, in our DFT code, 2 runs (175 atoms): 163 to 196 s each on 8 vCPUs (AMD EPYC).", "HSE06 relaxation and single point, in our DFT code, 2 runs (175 atoms): 23 to 26 s each on one H100.", "the whole cell's rough r²SCAN force constants, by finite differences, in our DFT code, 3 runs (175 atoms): 18,138 to 20,062 s each on 4 vCPUs (AMD EPYC, AMD EPYC 9755).", "the whole cell's rough r²SCAN force constants, by finite differences, in our DFT code (175 atoms): 271 s on one H100.", "single points in r²SCAN, HSE06, DD-PBE0, HISS, with the search for lower states, in our DFT code, 2 runs (175 atoms): 45 to 46 s each on one H100."]}